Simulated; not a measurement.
{"reaction": "MoH2Cp2 + cyclo[OSiH2OSiH2OSiH2OSiH2] → MoH(OSiH2OSiH2OSiH2OSiH3)Cp2", "site": "cyclo[OSiH2OSiH2OSiH2OSiH2] stands for a siloxane ring of four Si. The surface is silica.", "what": "Exchange, which opens the ring. It breaks Mo–H and Si–O, and makes Mo–O and Si–H.", "abbreviations": {"Cp": "cyclopentadienyl, C5H5"}, "about": "In area-selective deposition, unwanted growth often starts at a few sites or flaws of the surface that should stay bare. This is one first reaction at such a site, of a precursor, a fragment of one, an inhibitor, a co-reactant or a by-product. The second reactant is a small molecule that stands for one site of a surface, and its other groups only cap the bonds that would go on into the solid. It's free in the gas, so it lacks the solid's stiffness, crowding and neighbouring sites, and a cap that bends round and binds can set a value or a trend. Each molecule is taken as a monomer, though some dimerise, as many of Al's do. The entropies and rates are those of two free molecules, so they don't give a chance of sticking to a surface. The reaction was listed by rule, so the same pair may react faster in another way, and its molecules may never have been made. A complex may be held by a cap, and needn't be the lowest. Formulas show which atoms were joined at the start, and no multiple bonds.", "method": {"program": "PySCF 2.15.1, in Gaussian basis sets with density fitting. Elements beyond Kr have scalar-relativistic core potentials, and lighter ones no relativity.", "search": "The learned potential OrbMol-v2 searched each molecule's shapes, conformers and spins. It sought the path from random guesses with the bonds half made, and by drawing the free molecules together, and followed each saddle down on both sides. Isomers of one complex are taken to interconvert freely.", "structures": "The lowest few forms of each molecule and the lowest path's saddles were relaxed in ωB97X-D3(BJ), in def2-TZVP with def2-SVP on C and H. So were that path's intermediates, and the reactants' complex and the deepest one where the potential binds them by over 34 kJ/mol, in one whole spin. That functional also gave the harmonic vibrations (by finite differences), the dipoles, the Mayer bond orders and the Hirshfeld charges, whose free atoms are spherical, spin-restricted Hartree–Fock ones.", "energies": "Single points on those structures in def2-TZVPD, with no counterpoise correction. ωB97M-V is the main method, and each molecule has the spin that is lowest in it. Open shells are unrestricted, and so is a singlet saddle, pair's complex or molecule with a partly filled d shell, where ωB97X-D3(BJ) finds that lower. Those states were tested for stability only in that functional, from which the others start. The d⁰ molecules of Cr, Ru and Os were tested too, unless a doubt says otherwise, but are taken as open shells only where all four functionals prefer that by 8 kJ/mol or more, since exact exchange favours it. Other singlet molecules are restricted and untested. r²SCAN has no exact exchange, and usually puts barriers too low. Spin–orbit coupling is left out, but for the levels of free O, OH and halogen atoms, which are from separate first-order PBE0 runs in our DFT code.", "thermal_terms": "Ideal gases at 1 bar, of rigid rotors with unscaled harmonic vibrations, each in one conformer. The entropy of modes under about 100 cm⁻¹ is damped by Grimme's formula. All the methods share these terms.", "rates": "Transition-state theory from the free reactants over each saddle, with Eckart's tunnelling. That is in series with their meeting, as hard spheres 5 Å across, and with the products' parting, by detailed balance with such a meeting (or for a single product, with its falling apart at kT/h). They're forward rates, in the limit of high pressure, with any complex in a steady state. An error of 10 kJ/mol changes one eightfold at 300 °C. The shared entropies' error can be tenfold too, and isn't in the spread."}, "known_errors": ["Against measurements on small molecules, ωB97M-V missed three of our five marks. Its reaction enthalpies are off by 7 kJ/mol on average (8%) in 27 cases with no transition metal, which passed, and by 20 (24%) in 14 with one, which missed. Its 16 rates of abstraction are off threefold on average, which passed. Its 12 other rates are off twentyfold, and their changes between like cases by 106%, which missed. The worst are its only two of transition metals: Ti(NMe2)4 with NH3 is ten million times too slow, for no known reason, and Fe(CO)4 with H2, which changes spin, 20,000 times too fast. Its 20 activation energies are off by 7 kJ/mol (42%), which missed. In that order CCSD(T), which lacks that Ti case, is off by 6%, 16%, elevenfold, eightfold and 21%. Four more cases have no calculated rate. Nearly all the rates are of silanes and germanes, and none is of Mo, W, Ru, Rh or Ir, nor of an exchange between centres, a silylation, an addition to an oxo or a transfer of O.", "In 47 random cases with a rate, most of them small, a separate search from other random starts gave one over ten times higher in 1 (2%), by 300,000 times, and over ten times lower in 2.", "DFT refines only the potential's lowest saddle for a stage, unless that fails. ", "No site's model was checked against a measurement on a surface. So a small difference between two sites may be chance."], "molecules": {"MoH2Cp2": {"spin": "singlet", "reacting_bonds": ["Mo–H 1.67 Å, order 0.84"], "charges_e": ["Mo +0.35"], "dipole_D": 1.38, "symmetry_number": 2}, "cyclo[OSiH2OSiH2OSiH2OSiH2]": {"spin": "singlet", "reacting_bonds": ["Si–O 1.63 Å, order 1.12"], "charges_e": ["Si +0.50"], "dipole_D": 0.0, "symmetry_number": 4}, "MoH(OSiH2OSiH2OSiH2OSiH3)Cp2": {"spin": "singlet", "reacting_bonds": ["Mo–O 2.08 Å, order 0.58", "Si–H 1.49 Å, order 0.94"], "charges_e": ["Mo +0.51", "Si +0.39"], "dipole_D": 5.73, "symmetry_number": 1}}, "the_parted_bond_in_the_product": "Mo–H 4.06 Å, order 0.00", "reaction_enthalpy_at_298_K_kJ_mol": {"ωB97M-V": 89.6, "PW6B95-D3(BJ)": 79.4, "PBE0-D3(BJ)": 90.5, "r²SCAN-D4": 89.2, "range": "11.1 kJ/mol, 13% of their mean size", "signs": "agree"}, "of_which_zero_point_kJ_mol": 5.1, "reaction_entropy_at_298_K_J_mol_K": -177.8, "ωB97M-V_reaction_free_energy_at_1_bar_kJ_mol": {"100 °C": 156.5, "200 °C": 174.9, "300 °C": 193.2, "400 °C": 211.4}, "paths": [{"whole_spin": "singlet", "tries": 208, "path": "The lowest found. A lower one may exist.", "stages": [{"saddle_between": "the reactants' complex and the product, by descents on the potential, whose saddle is like this one", "imaginary_mode_cm-1": "434i", "enthalpy_over_the_free_reactants_at_298_K_kJ_mol": {"ωB97M-V": 194.3, "PW6B95-D3(BJ)": 178.1, "PBE0-D3(BJ)": 184.6, "r²SCAN-D4": 183.6, "range": "16.2 kJ/mol, 9% of their mean size", "signs": "agree"}, "of_which_zero_point_kJ_mol": 4.1, "entropy_at_298_K_J_mol_K": -200.6, "parting": ["Mo–H 2.31 Å, order 0.23", "Si–O 1.74 Å, order 0.75"], "forming": ["Mo–O 2.58 Å, order 0.17", "Si–H 1.56 Å, order 0.71"], "other_bonds_between_the_two": ["Mo–Si 3.38 Å, order 0.12"], "charge_on_the_first_reactants_atoms_e": 0.51, "structure_Å": "Mo 0.00 0.00 0.00; C -0.77 -1.76 1.29; H -1.15 -1.66 2.31; C 0.60 -1.94 0.91; H 1.44 -2.05 1.59; C 0.63 -2.05 -0.52; H 1.50 -2.28 -1.13; C -0.71 -1.90 -1.02; H -1.05 -1.94 -2.06; C -1.55 -1.73 0.11; H -2.62 -1.53 0.07; C 1.96 0.44 -0.94; H 2.60 -0.32 -1.39; C 2.00 0.86 0.43; H 2.67 0.49 1.21; C 1.08 1.95 0.57; H 0.88 2.51 1.48; C 0.48 2.17 -0.69; H -0.34 2.86 -0.88; C 1.00 1.25 -1.64; H 0.72 1.18 -2.68; H -1.62 0.73 -1.47; H -0.21 0.40 1.58; O -5.30 -1.19 0.19; Si -5.22 -0.66 -1.37; H -5.48 -1.84 -2.23; H -6.27 0.37 -1.58; O -3.72 -0.12 -1.71; Si -3.00 1.23 -0.96; H -4.33 1.56 -0.21; H -2.96 2.51 -1.73; O -2.20 1.22 0.59; Si -3.00 1.29 2.01; H -3.81 2.53 2.14; H -1.98 1.25 3.09; O -3.95 -0.03 2.22; Si -5.42 -0.51 1.67; H -6.34 0.65 1.63; H -5.90 -1.55 2.60"}], "lowest_complexes_found": [{"what": "the reactants' complex", "enthalpy_over_the_free_reactants_at_298_K_kJ_mol": {"ωB97M-V": -34.5, "PW6B95-D3(BJ)": -40.0, "PBE0-D3(BJ)": -32.5, "r²SCAN-D4": -27.9, "range": "12.1 kJ/mol, 36% of their mean size", "signs": "agree"}, "entropy_at_298_K_J_mol_K": -177.6, "parting": ["Mo–H 1.69 Å, order 0.81", "Si–O 1.63 Å, order 1.10"], "forming": ["Mo–O 4.56 Å, order 0.00", "Si–H 3.30 Å, order 0.00"], "charge_on_the_first_reactants_atoms_e": 0.04}]}], "rates": {"°C": [100, 200, 300, 400], "log10_rate_constant_cm3_per_molecule_and_s": {"ωB97M-V": [-44.1, -38.2, -34.3, -31.5], "PW6B95-D3(BJ)": [-41.8, -36.4, -32.8, -30.3], "PBE0-D3(BJ)": [-42.7, -37.1, -33.4, -30.8], "r²SCAN-D4": [-42.6, -37.0, -33.3, -30.7], "range": [2.3, 1.8, 1.5, 1.2]}, "ωB97M-V_log10_chance_per_collision": [-34.4, -28.5, -24.7, -22.0], "ωB97M-V_limited_at_300_°C_by": "a saddle", "ωB97M-V_tunnelling_factor_at_the_highest_saddle": [1.1, 1.1, 1.1, 1.0]}, "doubts": ["Some of these results are doubtful; see the notes after them."], "notes_on_the_results": {"doubts": ["On the potential the singlet saddle's descent towards the products stops in a strained form, about 60 kJ/mol over them. The way between the two wasn't sought, so the barrier may be higher."]}, "run_times": ["search over shapes, conformers and spins, with the learned potential OrbMol-v2, 2 runs (16 to 23 atoms): 26 to 127 s each on 4 vCPUs (Intel Xeon).", "ωB97X-D3(BJ) relaxations and vibrations, and single points in four functionals, in PySCF (23 atoms): 2,501 s on 8 vCPUs (AMD EPYC).", "ωB97X-D3(BJ) relaxations and vibrations, and single points in four functionals, in PySCF (16 atoms): 630 s on 16 vCPUs (AMD EPYC).", "search over shapes, conformers and spins, with the learned potential OrbMol-v2 (39 atoms): 444 s on 16 vCPUs (AMD EPYC).", "ωB97X-D3(BJ) relaxations and vibrations, and single points in four functionals, in PySCF (39 atoms): 16,366 s on 32 vCPUs (Intel Xeon).", "search for a reaction's path, with the learned potential OrbMol-v2, 2 runs (39 atoms): 2,275 to 3,657 s each on 16 vCPUs (AMD EPYC, Intel Xeon).", "ωB97X-D3(BJ) saddle search and vibrations, and single points in four functionals, in PySCF (39 atoms): 14,232 s on 32 vCPUs (Intel Xeon).", "ωB97X-D3(BJ) relaxation of a complex, its vibrations, and single points in four functionals, in PySCF (39 atoms): 11,037 s on 32 vCPUs (AMD EPYC)."]}